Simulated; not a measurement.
{"property": "nucleation of a metal on a surface: a small cluster", "metal": "Al", "atoms": 2, "substrate": "W(110), with half a layer of O in threefold hollows (2×1)", "series": ["Al clusters on W(110), with half a layer of O in threefold hollows (2×1), by the number of atoms", "Clusters of 2 atoms on W(110), with half a layer of O in threefold hollows (2×1), by the metal", "Clusters of 2 Al atoms, by the substrate"], "slab": "The slab was cut from the bulk crystal, with 4 atomic layers. The lowest 2 are held at the bulk's places. Its cell has 72 atoms.", "method": "Plane-wave PAW DFT, with a dipole correction, a 3×3 k-mesh and 0.15 eV of Gaussian smearing, from which the energies are extrapolated to none. r²SCAN+rVV10 (cutoff 570 eV) chose the structures. RPBE (510 eV) and PBEsol (510 eV) relaxed those again wherever they give a value, with no wider search. All are on r²SCAN+rVV10's lattice. In the DFT code each final energy had a search for lower electronic states with collinear spins, which doesn't try every magnetic order. There is no spin–orbit, zero-point or thermal term, and no vibrations were calculated. The free atom is in each method's lowest state, which needn't be the real atom's.", "search": "The learned potentials PET-MAD-S v1.6.0 and PET-OMat-S v1.0.0 (with D3) and a third one relaxed 430 random, grown and altered starts, and any that split or came within 4.3 Å of its periodic image was dropped. r²SCAN+rVV10 at 450 eV on a 2×2 k-mesh shifted off Γ began to relax 7 of their low structures, and went on with 2, of which 1 had the full settings. A potential also chose some of the relaxations' steps, but every structure here ends on DFT's own forces (at most 0.06 eV/Å, or 0.08 in the other relaxed methods).", "definitions": "On the learned potentials most of this metal's clusters break bonds of this surface, so flat and heaped ones aren't compared. The energies are of the lowest structure that was met by relaxing clusters onto the surface, and include any reaction, so the binding against free atoms is only a lower bound. A positive binding is a gain.", "known_errors": "This method missed our own marks against measurements. In r²SCAN+rVV10, dimers' binding on metals had a median error of 47% (0.09 eV; always guessing the measured median gives 34%), too strong in 6 of 14, with the right sign in 10 of 11 changes over 0.1 eV. Lone atoms' binding, nearly all on metals, had a median error of 26% (0.53 eV; always guessing the measured median gives 15%), too strong in 21 of 26, with the right sign in 48 of 62 changes over 0.1 eV. Whether the flat cluster of six is the lower gave the observed wetting in 50 of 59 pairs, and wrongly said 'wets' in 9 and 'does not wet' in 0, while guessing that metals alone are wetted gets 50. No nitride, silica or passivated face was among these. A search of twice the effort from another seed, on 5 random pairs of this sort, ended over 0.1 eV lower for 3 of 10 structures and as much higher for 1 (by at most 0.6 eV, or 4% of that one's binding against free atoms).", "doubts": ["Some of these results are doubtful; see the notes after them."], "energies_eV": {"binding per atom, against lone adatoms": {"r²SCAN+rVV10": 0.62, "RPBE": 0.66, "PBEsol": 0.54}, "energy per atom over the bulk metal": {"r²SCAN+rVV10": -0.23, "RPBE": -0.18, "PBEsol": -0.13}, "binding per atom, against free atoms": {"r²SCAN+rVV10": 3.97, "RPBE": 3.34, "PBEsol": 3.94}}, "agreement_on_the_sign": {"binding per atom, against lone adatoms": "all 3 methods agree"}, "structures_in_r²SCAN+rVV10": {"surface_cell_ang": [[10.95, 0.0], [-3.65, 10.32]], "lowest": {"shape": "a line", "distances_between_neighbours_ang": [2.71], "each_atom's_nearest_in_the_slab_ang": ["O 1.73, O 1.86", "O 1.72"], "heights_over_the_clean_slab's_highest_atom_but_H_ang": [1.0, 0.89], "slab_bonds_parted": {"O–W": 3}, "largest_move_of_a_slab_atom_but_H_ang": 2.32, "bader_charge_e": 3.34, "atoms'_Hirshfeld_moments_muB": [0.0, 0.0], "moment_of_the_cell_muB": 0.0, "work_function_eV": 4.96, "binding_within_the_cluster_lifted_off_and_frozen_eV": 1.63, "binding_of_that_frozen_cluster_to_the_slab_eV": 6.3, "distance_to_its_periodic_image_ang": 9.1, "atoms_from_its_middle_ang": ["Al -1.03 -0.88 0.05", "Al 1.03 0.88 -0.05"], "nearest_slab_atoms_ang": ["O 0.05 0.01 1.07", "O -0.02 -2.20 -0.77", "W 2.15 2.19 -2.07", "W 0.34 -0.47 -2.23", "W -2.46 -0.43 -2.17", "W -0.47 2.11 -2.14", "W -1.53 -2.96 -2.13", "W 3.02 -0.34 -2.05"]}}, "lone_adatom": {"binding_against_the_free_atom_eV": {"r²SCAN+rVV10": 3.35, "RPBE": 2.68, "PBEsol": 3.41}, "in_r²SCAN+rVV10": {"each_atom's_nearest_in_the_slab_ang": ["O 1.90"], "heights_over_the_clean_slab's_highest_atom_but_H_ang": [1.01], "largest_move_of_a_slab_atom_but_H_ang": 0.28, "bader_charge_e": 0.98, "atoms'_Hirshfeld_moments_muB": [0.0], "moment_of_the_cell_muB": 0.0, "work_function_eV": 4.88}}, "free_atom's_unpaired_electrons": {"r²SCAN+rVV10": 1.0, "RPBE": 1.0, "PBEsol": 1.0}, "bulk_metal_cohesive_energy_eV": {"r²SCAN+rVV10": 3.74, "RPBE": 3.16, "PBEsol": 3.81}, "clean_slab_in_r²SCAN+rVV10": {"work_function_eV": 5.13}, "notes_on_the_results": {"doubts": ["On the learned potentials, bonds of the slab parted under 66% of the clusters of four that were let down on it. Such structures are many, so a lower one may well have been missed, for the lone adatom too."]}, "run_times": ["relaxations with a learned potential, and not DFT, 3 runs (73 to 74 atoms): 5 to 9 s each on one shared H100.", "search for a cluster's structures on the learned potential PET-MAD-S v1.6.0, 2 runs (73 to 74 atoms): 205 to 481 s each on 8 vCPUs (AMD EPYC, Intel Xeon).", "search for a cluster's structures on the learned potential PET-OMat-S v1.0.0, 2 runs (73 to 74 atoms): 154 to 447 s each on 8 vCPUs (AMD EPYC).", "r²SCAN+rVV10 points of a first look at a cluster, in the DFT code, 8 runs (73 to 74 atoms): 10 to 20 s each on one H100.", "r²SCAN+rVV10 points of a first look at a cluster (first steps chosen on PET-OMat-S v1.0.0, corrected to them), in the DFT code, 5 runs (73 to 74 atoms): 16 to 17 s each on one H100.", "r²SCAN+rVV10 points that relax a cluster (first steps chosen on PET-OMat-S v1.0.0, corrected to them), in the DFT code, 3 runs (73 to 74 atoms): 21 to 40 s each on one H100.", "r²SCAN+rVV10 points that relax a cluster, with the search for lower states, in the DFT code, 2 runs (73 to 74 atoms): 50 to 61 s each on one H100.", "RPBE points that relax a cluster, with the search for lower states, in the DFT code, 2 runs (73 to 74 atoms): 28 to 31 s each on one H100.", "PBEsol points that relax a cluster, with the search for lower states, in the DFT code, 2 runs (73 to 74 atoms): 26 to 30 s each on one H100.", "r²SCAN+rVV10 single points of a cluster lifted off its slab, with the search for lower states, in the DFT code (2 atoms): 11 s on one H100.", "r²SCAN+rVV10 relaxation of a clean slab (72 atoms): 1,632 s on 16 vCPUs (Intel Xeon).", "test of whether clusters break a slab's bonds, on the learned potential PET-MAD-S v1.6.0 (76 atoms): 110 s on 4 vCPUs (Intel Xeon).", "test of whether clusters break a slab's bonds, on the learned potential PET-OMat-S v1.0.0 (76 atoms): 96 s on 4 vCPUs (Intel Xeon).", "drawing of a cluster's random starts, 5 runs (73 to 75 atoms): 2 to 4 s each on 4 vCPUs (AMD EPYC, Intel Xeon).", "r²SCAN+rVV10 points of a first look at a cluster (first steps chosen on PET-MAD-S v1.6.0, corrected to them), in the DFT code, 2 runs (73 atoms): 18 to 20 s each on one H100.", "r²SCAN+rVV10 points that relax a cluster, with the search for lower states (first steps chosen on PET-OMat-S v1.0.0, corrected to them), in the DFT code (73 atoms): 51 s on one H100.", "RPBE relaxation of a clean slab, 2 runs (72 atoms): 111 to 597 s each on 16 vCPUs (Intel Xeon).", "PBEsol relaxation of a clean slab, 2 runs (72 atoms): 80 to 734 s each on 16 vCPUs (AMD EPYC, Intel Xeon).", "r²SCAN+rVV10 single point of a clean slab, with the search for lower states, in the DFT code (72 atoms): 975 s on 16 vCPUs (AMD EPYC).", "r²SCAN+rVV10 states of a free atom in the DFT code (1 atoms): 332 s on 8 vCPUs (AMD EPYC).", "r²SCAN+rVV10 relaxation of a bulk metal in the DFT code (1 atoms): 8 s on 8 vCPUs (AMD EPYC).", "RPBE single point of a clean slab, with the search for lower states, in the DFT code (72 atoms): 310 s on 16 vCPUs (AMD EPYC).", "RPBE states of a free atom in the DFT code (1 atoms): 42 s on 8 vCPUs (AMD EPYC).", "RPBE relaxation of a bulk metal in the DFT code (1 atoms): 9 s on 8 vCPUs (AMD EPYC).", "PBEsol single point of a clean slab, with the search for lower states, in the DFT code (72 atoms): 642 s on 16 vCPUs (AMD EPYC).", "PBEsol states of a free atom in the DFT code (1 atoms): 78 s on 8 vCPUs (AMD EPYC).", "PBEsol relaxation of a bulk metal in the DFT code (1 atoms): 6 s on 8 vCPUs (AMD EPYC)."]}